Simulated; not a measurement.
{"film": "amorphous In–Zn oxide (In:Zn = 2:1)", "defect": "an added O₂ molecule", "series": "O₂ molecules in amorphous In–Zn oxide (In:Zn = 2:1), from site to site", "method": "Plane-wave PAW DFT in our DFT code, at the one k-point (¼, ¼, ¼) and at the film's own fixed lattice. r²SCAN found the structures, with the middle of a smooth cutoff at 330 eV in the searches and then at 540 eV. HSE06, DD-PBE0 and HISS are single points at those structures, at 510 eV. DD-PBE0 has 1/ε∞ = 0.246 of exact exchange, by the film's calculated ε∞, and HISS is a double range-separated hybrid. An even number of electrons was relaxed without spin, and then tested for a lower magnetic state in r²SCAN, but not in the hybrids. \"HSE06, relaxed\" is no single point, but has each structure converged again in HSE06. At each charge DFT relaxed starting structures about the site. Where a first round of those gave a form of the wanted sort, with an even number of electrons, a learned potential proposed more. The lowest form of that sort was taken, which needn't be the lowest in the cell. Where hops were searched, it then settled, step by step, into any lower minimum that it reaches with its charge kept, either over less than 0.2 eV or, if that minimum is no hop away, by a way no higher than its lowest hop. The film wasn't annealed about it. The two added O stay bonded: as a molecule at 0, a superoxide at −1 and a peroxide at −2. Unlike other even forms, the molecule was relaxed with spin, as a triplet, and has to keep at least 1.4 of its spin of 2 on its own atoms. Two separate added O may lie lower, and so may the charge −4, as two oxide ions. The first starts lay within about 3.5 Å of the chosen O, and were followed wherever they relaxed to. No dispersion correction was added, which would lower a molecule's energy in the film. Its turning and rattling are treated as harmonic vibrations, which is crude in a wide void. A hop moves the defect by over 1.5 Å, or changes which anions are bonded to each other. It keeps its charge all the way, and in r²SCAN has a barrier back of at least 0.15 eV. Ways on which the charge leaves for a band weren't aimed at, and don't count. A hop may only cross the void that it's in, and leaving that can take several times as much, so the lowest doesn't show how mobile it is. It starts beside its cell's widest void, so the barriers to leaving that are probably higher than those between narrower places. Only the triplet's moves to other voids were aimed at, and at most sites only to those in which the molecule has at least 1.6 of its spin. That shuts out narrow voids, and any where it shares its spin with the film's O. A way counts if it keeps 1.4 at every minimum, though it may have less at a saddle. Splitting, or bonding to the film's O as a singlet, may be easier. A hop's barrier is r²SCAN's highest saddle over the start, with no zero-point energy or correction for images. Where it has several, those within 0.1 eV of that one were tested too, and some lower ones, as where its prefactor is large. Its rate adds the waiting time over any of them that lengthens the wait by a quarter or more in some method. An untested one may still be the slowest. A rate is along that one way, and counts no time in any minimum but the start. A hop's end may fall further. A single hop may be undone, so these aren't the activation energies of diffusion. Climbing-image nudged elastic bands (NEBs) ran towards the likeliest neighbouring minima. A saddle was sought at each hump, and any that converged was relaxed down both sides, until saddles, or NEBs with no hump, joined the two ends, or a few rounds had run. The lowest hops found are given, with each sort of end in turn. Rates are from harmonic transition-state theory with quantum modes and no thermal expansion, times Skodje and Truhlar's tunnelling factor for a parabolic barrier. A prefactor is one saddle's rate divided by exp(−barrier/kT), so it includes the zero-point energy, which the barrier leaves out. Every method's rate has r²SCAN's prefactor, in which any other mode within 15 cm⁻¹ of zero counts as 15. The modes are the whole cell's, at the lower cutoff. Structures and charges are r²SCAN's. A way that was still unjoined after a few rounds of NEBs was dropped, unless those put it under every joined hop, in which case more were run. In, Ga and Zn count as bonded to O, F or N within 2.65, 2.35 and 2.5 Å, and to Cl within 0.35 more. Two anions are bonded within 2.1 Å, or 2.3 with Cl. A metal's count of O leaves out an added O₂. Its bond to O is broken or made if it passes that length by 0.15 Å on both sides.", "film's_making": "The film is modelled by 8 cubic, periodic and stoichiometric cells of 168 atoms, with no surface and no hydrogen of their own. A learned potential cooled each from a melt, at 30 K/ps from 1,900 to 700 K, at no pressure. Most compositions were cooled more slowly, but those like this one then tend to crystallise. r²SCAN relaxed the cells to zero pressure, though a cube keeps a shear stress of about 1 GPa, and aged them: it put a vacancy (neutral, and +2) or a proton at each O, or a hydride beside each metal atom, relaxed, undid that and relaxed again, and kept any form that was over 0.04 eV lower with no O–O or metal–metal bond. A wider search can still find lower ones. A sputtered or ALD film isn't made so, and its structure may differ.", "known_errors": "At 14 sites of seven such defects in two compositions, r²SCAN's search was repeated with about twice the starts and paths. Two, of F and Cl in an O's place, found lower starts and hadn't ended. Of the others' 14 lowest barriers, eight stayed within 0.05 eV, and six fell, by 3 to 23%, so a lower hop is often missed. Converged again in cells four times as large, in r²SCAN at the lower cutoff, 13 barriers moved by 0.06 eV (root mean square; 4% of their mean), and one of them by about 20%. Another, which moves 26 atoms, didn't converge there. At the same structures, 94 r²SCAN barriers, none of them O₂'s, differed in VASP by 0.05 eV (root mean square; 4% of their mean), and the oxide ion's by 9%. Against the RPA at the same structures, 131 barriers of F, Cl, N₂ and the oxide ion differed by 8% in r²SCAN, 4% in HSE06, 5% in DD-PBE0 and 14% in HISS (root mean squares, over their mean of 1.3 eV). These defects' prefactors weren't tested, and nor was the harmonic approximation.", "lab_check": "We know of no measured barrier or rate that is surely this defect's, so these values are unchecked.", "cell": {"atoms": "In48 Zn24 O96", "side_Å": 13.05, "film's_density_g/cm³": 6.48}, "site": "cell 1, site 114, an O that was chosen beside its cell's widest void", "charges": [{"charge": "0", "start": {"it_is": "a triplet O₂ molecule", "bonds": ["O–O at 1.214 Å"], "its_anions": [{"atom": "O", "its_metals_(and_how_many_O_each_has)": "none", "Bader_charge_e": -0.09, "spin": 0.88}, {"atom": "O", "its_metals_(and_how_many_O_each_has)": "none", "Bader_charge_e": -0.05, "spin": 0.91}]}, "other_charges'_lowest_forms,_with_electrons_at_the_conduction_edge": {"−1": {"away_Å": 0.4, "over_this_start,_with_that_move_but_no_barrier_eV": {"r²SCAN": -0.46, "HSE06": -0.59, "DD-PBE0": -0.89, "HISS": -1.06, "HSE06, relaxed": -0.64}}, "−2": {"away_Å": 0.3, "over_this_start,_with_that_move_but_no_barrier_eV": {"r²SCAN": -0.03, "HSE06": -0.25, "DD-PBE0": -0.84, "HISS": -1.08, "HSE06, relaxed": -0.35}}}, "search": "12 relaxations at neighbouring places, 12 NEBs and 8 saddles, some of which may be the same", "hops": [{"hop": "O₂ moves to another place", "its_move_Å": 3.49, "saddles_on_the_way": 2, "film's_change": {"furthest_move": "O by 3.67 Å", "move_over_0.5_Å": "2 O and 1 Zn", "bonds_broken": "1 Zn–O", "bonds_made": "1 Zn–O"}, "saddle": {"its_unstable_mode_moves_most": "O", "bonds": ["O–O at 1.236 Å"], "its_anions": [{"atom": "O", "its_metals_(and_how_many_O_each_has)": "In at 2.33 Å (5 O)", "Bader_charge_e": -0.15, "spin": 0.78}, {"atom": "O", "its_metals_(and_how_many_O_each_has)": "Zn at 2.44 Å (4 O)", "Bader_charge_e": -0.08, "spin": 0.89}], "moving_O's_metals": "In at 2.33 Å (5 O)", "atoms_within_3.5_Å_of_the_moving_O_xyz": "O 0.00 0.00 0.00; O -0.94 -0.48 0.65; In 1.67 -0.86 1.37; O 0.30 0.26 2.57; O -2.36 0.62 -1.02; O -0.05 -2.06 -1.67; Zn -1.90 -1.21 -1.47; O 1.17 0.63 -2.60; Zn 1.42 2.19 -1.42; O 2.79 -0.94 -0.45; In -2.79 1.52 0.81; Zn 0.09 2.14 2.55; O 1.30 -2.92 0.96; O -0.42 2.99 -1.64; In -1.49 1.61 -2.71", "imaginary_wavenumber_cm⁻¹": 60}, "end": {"it_is": "a triplet O₂ molecule", "bonds": ["O–O at 1.229 Å"], "its_anions": [{"atom": "O", "its_metals_(and_how_many_O_each_has)": "In at 2.28 Å (5 O)", "Bader_charge_e": -0.15, "spin": 0.78}, {"atom": "O", "its_metals_(and_how_many_O_each_has)": "Zn at 2.30 Å (4 O)", "Bader_charge_e": -0.1, "spin": 0.84}]}, "end_over_the_start_eV": {"r²SCAN": 1.01, "HSE06": 1.2, "DD-PBE0": 1.2, "HISS": 1.19, "HSE06, relaxed": 1.18}, "barrier_eV": {"r²SCAN": 1.18, "HSE06": 1.3, "DD-PBE0": 1.29, "HISS": 1.28}, "barrier's_range_across_methods": {"eV": 0.11, "percent_of_their_mean": 9}, "zero-point_change_eV": 0.04, "rates": {"100 °C": {"prefactor_THz": 0.096, "log10_of_the_rate_per_second": {"r²SCAN": -5.0, "HSE06": -6.5, "DD-PBE0": -6.5, "HISS": -6.3}, "range_in_decades": 1.5}, "250 °C": {"prefactor_THz": 0.11, "log10_of_the_rate_per_second": {"r²SCAN": -0.4, "HSE06": -1.5, "DD-PBE0": -1.4, "HISS": -1.3}, "range_in_decades": 1.1}, "400 °C": {"prefactor_THz": 0.11, "log10_of_the_rate_per_second": {"r²SCAN": 2.2, "HSE06": 1.3, "DD-PBE0": 1.3, "HISS": 1.4}, "range_in_decades": 0.9}}, "notes": ["At the saddle, a run in relaxed HSE06 failed."]}], "barriers_of_the_other_hops_that_were_found,_in_r²SCAN_at_the_lower_cutoff_eV": [1.67], "notes": ["In r²SCAN, HSE06, DD-PBE0, HISS and relaxed HSE06, another charge's lowest form lies under the top of every hop that was found, so it may sooner change its charge in a film that has free electrons. Doing so in place may take more."]}], "note_on_the_runs": "A run of rough relaxations has up to four, with the time of all and the steps of the longest.", "run_times": ["rough r²SCAN relaxations of a search, in our DFT code, 3 runs (170 atoms): 1,035 to 1,469 s each on 8 vCPUs (Intel Xeon).", "rough r²SCAN bands, with their saddles and descents, in our DFT code, 12 runs (170 atoms): 386 to 9,756 s each on 8 vCPUs (AMD EPYC, Intel Xeon).", "r²SCAN saddle search and single point, in our DFT code (170 atoms): 573 s on 16 vCPUs (AMD EPYC).", "single points in HSE06, DD-PBE0, HISS, with the search for lower states, in our DFT code, 2 runs (170 atoms): 234 to 246 s each on one H100.", "r²SCAN relaxation and single point, in our DFT code (170 atoms): 912 s on 16 vCPUs (Intel Xeon).", "HSE06 relaxation and single point, in our DFT code (170 atoms): 59 s on one H100.", "the whole cell's rough r²SCAN force constants, by finite differences, in our DFT code, 2 runs (170 atoms): 307 to 317 s each on one H100."]}